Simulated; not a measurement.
{"formula": "ZnTe", "space_group": "P6_3mc", "property": "Raman spectrum", "method": {"name": "harmonic modes at Γ, from force constants by displacements in r²SCAN+rVV10, and Born charges and Raman tensors by perturbation theory in r²SCAN, with Placzek's formula for a powder's areas at 532 nm and 300 K, off resonance", "program": "The DFT code, with our own scripts for the modes, their symmetries and their areas", "known_error": "In our tests on 40 insulators, half of 110 measured Raman lines were met within 1.4%, and nine in ten within 7%; the line of largest area was the one that is measured strongest in 8 of 10 crystals (whose spectra we took from memory), and no efficiency was set against a measured one."}, "notes": ["Strongest means of largest area. Widths aren't calculated, and a narrow line may stand taller.", "Only a few kinds of bond are examined in naming a mode's motion, so it may also stretch others.", "Polar modes are given at their transverse frequencies, with only the Raman area that is scattered within about 15 cm⁻¹ of those. Their longitudinal and oblique waves scatter at other frequencies, and are left out of the lines, the total and the shares.", "Stability away from Γ wasn't calculated.", "The values leave out spin–orbit coupling.", "The remaining notes are on the crystal's structure and ground state.", "A crystal with this formula and space group has been made, but this one began from another, predicted structure, and needn't have the same arrangement of atoms.", "The gap in r²SCAN+rVV10 is typically 20 to 30% too narrow, by our tests.", "With spin–orbit coupling a gap in r²SCAN+rVV10 is usually too narrow, so it needn't be nearer the real one than the gap without."], "caution": "Some of these results are doubtful; see the notes after them.", "structure": {"cell": {"a": 4.297, "c": 28.127}, "sites": [["Zn", "2a", 0, 0, 0], ["Zn", "2b", "1/3", "2/3", 0.1248], ["Zn", "2b", "1/3", "2/3", 0.3752], ["Zn", "2b", "1/3", "2/3", 0.7499], ["Te", "2a", 0, 0, 0.0936], ["Te", "2b", "1/3", "2/3", 0.2184], ["Te", "2b", "1/3", "2/3", 0.4687], ["Te", "2b", "1/3", "2/3", 0.8438]], "relaxed_in": "r²SCAN+rVV10", "starting_structure": "a guess, made by putting other elements into another crystal's structure, and relaxing or resizing it with learned potentials"}, "values": {"lines_allowed_by_symmetry": 22, "strongest_line_cm-1": 180, "strongest_line_percent_of_area": 17, "strongest_line_efficiency_1e-9_per_cm_per_sr": 7.5, "total_efficiency_1e-9_per_cm_per_sr": 45, "lines": [{"frequency_cm-1": 21, "symmetry": "E2", "area_percent_of_strongest": null, "kinetic_energy_and_motion": "Te 65%, Zn 35%"}, {"frequency_cm-1": 22, "symmetry": "E2", "area_percent_of_strongest": null, "kinetic_energy_and_motion": "Te 65%, Zn 35%"}, {"frequency_cm-1": 35, "symmetry": "E1", "area_percent_of_strongest": null, "kinetic_energy_and_motion": "Te 64%, Zn 36%"}, {"frequency_cm-1": 35, "symmetry": "E1", "area_percent_of_strongest": null, "kinetic_energy_and_motion": "Te 64%, Zn 36%"}, {"frequency_cm-1": 40, "symmetry": "E2", "area_percent_of_strongest": null, "kinetic_energy_and_motion": "Te 62%, Zn 38%"}, {"frequency_cm-1": 41, "symmetry": "E2", "area_percent_of_strongest": null, "kinetic_energy_and_motion": "Te 62%, Zn 38%"}, {"frequency_cm-1": 42, "symmetry": "E1", "area_percent_of_strongest": null, "kinetic_energy_and_motion": "Te 62%, Zn 38%"}, {"frequency_cm-1": 92, "symmetry": "A1", "area_percent_of_strongest": 24, "kinetic_energy_and_motion": "Te 68%, Zn 32%"}, {"frequency_cm-1": 92, "symmetry": "A1", "area_percent_of_strongest": 44, "kinetic_energy_and_motion": "Te 68%, Zn 32%"}, {"frequency_cm-1": 139, "symmetry": "A1", "area_percent_of_strongest": 46, "kinetic_energy_and_motion": "Te 80%, Zn 20%"}, {"frequency_cm-1": 177, "symmetry": "E1", "area_percent_of_strongest": 2, "kinetic_energy_and_motion": "Zn 63%, Te 37%; stretches Zn–Te"}, {"frequency_cm-1": 177, "symmetry": "E2", "area_percent_of_strongest": 66, "kinetic_energy_and_motion": "Zn 63%, Te 37%; stretches Zn–Te"}, {"frequency_cm-1": 180, "symmetry": "E1", "area_percent_of_strongest": 12, "kinetic_energy_and_motion": "Zn 63%, Te 37%; stretches Zn–Te"}, {"frequency_cm-1": 180, "symmetry": "A1", "area_percent_of_strongest": 100, "kinetic_energy_and_motion": "Zn 75%, Te 25%; stretches Zn–Te"}, {"frequency_cm-1": 180, "symmetry": "E2", "area_percent_of_strongest": "<1", "kinetic_energy_and_motion": "Zn 62%, Te 38%; stretches Zn–Te"}, {"frequency_cm-1": 180, "symmetry": "E1", "area_percent_of_strongest": 22, "kinetic_energy_and_motion": "Zn 62%, Te 38%; stretches Zn–Te"}, {"frequency_cm-1": 180, "symmetry": "E2", "area_percent_of_strongest": 46, "kinetic_energy_and_motion": "Zn 65%, Te 35%; stretches Zn–Te"}, {"frequency_cm-1": 181, "symmetry": "E2", "area_percent_of_strongest": 2, "kinetic_energy_and_motion": "Zn 65%, Te 35%; stretches Zn–Te"}, {"frequency_cm-1": 181, "symmetry": "E1", "area_percent_of_strongest": 74, "kinetic_energy_and_motion": "Zn 66%, Te 34%; stretches Zn–Te"}, {"frequency_cm-1": 182, "symmetry": "A1", "area_percent_of_strongest": 52, "kinetic_energy_and_motion": "Zn 71%, Te 29%; stretches Zn–Te"}, {"frequency_cm-1": 198, "symmetry": "A1", "area_percent_of_strongest": 100, "kinetic_energy_and_motion": "Zn 68%, Te 32%; stretches Zn–Te"}, {"frequency_cm-1": 199, "symmetry": "A1", "area_percent_of_strongest": 10, "kinetic_energy_and_motion": "Zn 68%, Te 32%; stretches Zn–Te"}], "optical_modes_by_where_symmetry_allows_them": {"Raman": "8E2", "Raman and infrared": "7A1 + 7E1", "neither Raman nor infrared": "8B1"}, "mean_electronic_permittivity": 7.78}, "measured": ["Measured on ZnTe (F-43m): electronic permittivity 7.28 (300 K).", "Measured on ZnTe (sphalerite, F-43m): electronic permittivity 7.28."], "ground_state": {"method": "r²SCAN+rVV10", "program": "dft", "energy_above_hull_meV_per_atom": 0, "magnetic_order": "none"}, "notes_on_the_results": {"notes": ["Its lines under 50 cm⁻¹ aren't counted among the strongest, in the shares or in the efficiencies. They lie close to the laser's own line, and their areas go nearly as the inverse square of an unsure frequency. As calculated, and in percent of the strongest line above 50 cm⁻¹, those areas are 15 at 21, 54 at 22, 6 at 35, 1 at 35, 2 at 40, 4 at 41 and 11 at 42 cm⁻¹.", "The line at 198 cm⁻¹ is 100% as strong as the strongest, so a small error could make them change places.", "A spectrum might not resolve the strongest and the lines at 179.8, 180.0, 180.1, 180.4, 180.6 and 181.3 cm⁻¹. As one line, they would have an efficiency of 19.2 × 10⁻⁹ per cm and steradian, but only vibrations that symmetry makes equal count as one line here.", "In the vibration at 180 cm⁻¹, with the largest move of an atom taken as 0.1 Å, the first-order changes of length include −0.03 to +0.14 Å for Zn–Te (2.63 to 2.64 Å long).", "For the three strongest lines above 50 cm⁻¹, the sites with at least 15% of the kinetic energy are: Zn4 (40%) and Zn1 (33%) in the A1 line at 180 cm⁻¹; Zn1 (37%) and Zn4 (30%) in the A1 line at 198 cm⁻¹; Zn4 (23%) and Zn1 (21%) in the E1 line at 181 cm⁻¹. An element's sites are numbered in the structure's order.", "With a least direct gap of only 1.85 eV in r²SCAN+rVV10, the Raman strengths are rough, and in our test a gap of 1.2 eV gave ZnO the wrong strongest line. They grow fast as a gap narrows, so any error in the gap shows in them, and a laser of 2.33 eV that is near the real gap, or above it, gives other strengths, by resonance."]}, "run_times": {"this_property": ["r²SCAN+rVV10 finite-difference Γ-point phonons with their ground state (16 atoms, 49 k-points): 76 s on 16 vCPUs (AMD EPYC).", "r²SCAN DFPT permittivity and Born charges with their ground state (16 atoms, 49 k-points, 200-point k-mesh for the density and further k-points of its own for the field's response): 2.0 min on 16 vCPUs (AMD EPYC).", "r²SCAN DFPT Raman tensors and χ⁽²⁾ with their ground state (16 atoms, 36 k-points, 242-point k-mesh for the density and further k-points of its own for the field's response): 14 min on 16 vCPUs (Intel Xeon).", "Together these used 4.6 vCPU-hours."]}}